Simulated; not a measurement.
{"formula": "Mg4B6O12Se", "space_group": "I-43m", "property": "dielectric response", "method": {"name": "r²SCAN perturbation theory, at 0 K", "program": "dft", "known_error": "In our tests against measurements, in r²SCAN, electronic permittivities of main-group and closed-shell compounds were typically 4% too high (65 crystals), and static ones under 20 were 4% off (85, mostly measured at room temperature)."}, "notes": ["The indices and the reflectance, at normal incidence, hold well below the gap and above the vibrations, and the polarisability is by Clausius and Mossotti's relation.", "Tensors have x along a and y in the plane of a and b, and a Born tensor is that of the atom at its site's listed position, with a row for each direction of the field.", "The listed frequencies are harmonic, at Γ and transverse, with each degenerate set given once. Stability away from Γ wasn't calculated.", "The static permittivity is for a cell that keeps its shape, so it leaves out any part from a piezoelectric strain.", "The remaining notes are on the crystal's structure and ground state.", "The gap in r²SCAN is typically 20 to 30% too narrow, by our tests."], "structure": {"cell": {"a": 7.729}, "sites": [["Mg", "8c", 0.1868, 0.1868, 0.1868], ["B", "12d", 0.25, 0.5, 0], ["O", "24g", 0.1461, 0.1461, 0.4339], ["Se", "2a", 0, 0, 0]], "relaxed_in": "r²SCAN", "starting_structure": "a guess, made by putting other elements into another crystal's structure, and relaxing or resizing it with learned potentials"}, "values": {"static_permittivity": 8.16, "electronic_permittivity": 2.92, "ionic_permittivity": 5.24, "refractive_index": 1.71, "principal_refractive_indices": [1.71, 1.71, 1.71], "birefringence": 0.0, "reflectance_below_the_gap": 0.069, "electronic_polarisability_Å3_per_formula_unit": 21.5, "static_permittivity_tensor": [[8.16, 0, 0], [0, 8.16, 0], [0, 0, 8.16]], "electronic_permittivity_tensor": [[2.92, 0, 0], [0, 2.92, 0], [0, 0, 2.92]], "born_charges_e": [{"site": "Mg", "mean": 2.0, "tensor": [[2.0, 0.08, 0.08], [0.08, 2.0, 0.08], [0.08, 0.08, 2.0]]}, {"site": "B", "mean": 2.58, "tensor": [[2.55, 0, 0], [0, 2.59, 0.11], [0, -0.11, 2.59]]}, {"site": "O", "mean": -1.84, "tensor": [[-1.98, 0.7, 0.02], [0.7, -1.98, 0.02], [-0.03, -0.03, -1.57]]}, {"site": "Se", "mean": -1.37}], "infrared_active_frequencies_cm-1": [135, 172, 318, 332, 482, 627, 710, 870, 1010, 1054], "permittivity_that_each_adds": [1.1, 1.4, 0.0, 0.69, 0.12, 0.12, 0.37, 1.29, 0.02, 0.12], "other_optical_frequencies_cm-1": [136, 279, 305, 329, 405, 405, 423, 490, 675, 681, 713, 799, 823, 841, 892, 1092, 1100], "highest_polar_longitudinal_frequency_cm-1": 1145}, "ground_state": {"method": "r²SCAN", "program": "dft", "energy_above_hull_meV_per_atom": 0, "magnetic_order": "none"}, "notes_on_the_results": {"notes": ["Of the 5.24 that the ions add to the mean permittivity, 1.40 comes from the vibration at 172 cm⁻¹ (kinetic energy 66% O and 21% Se), 1.29 from that at 870 cm⁻¹ (53% O and 47% B) and 1.10 from that at 135 cm⁻¹ (47% Se, 27% O and 23% Mg). The polar vibrations' mean frequency, weighted by what each adds and taken over inverse squares, is 211 cm⁻¹.", "The lowest optical vibration's kinetic energy is 47% Se, 27% O and 23% Mg, and the highest one's 51% O and 47% B."]}, "run_times": {"this_property": ["r²SCAN DFPT Γ-point phonons, permittivity and Born charges with their ground state (23 atoms, 4×4×4 k-mesh, further k-points of its own for the field's response): 31 s on 16 vCPUs (AMD EPYC)."]}}